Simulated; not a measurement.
{"material": "P4/nmm ZrSiSe(001) on Fddd Sc₂S₃(001)", "family": "metals on semiconductors and insulators", "design": {"substrate": "Sc2S3", "film": "ZrSiSe", "fit": 1}, "method": "One abrupt interface between two stoichiometric slabs in vacuum, at 0 K, with the film strained to the substrate. Indices are on the axes of each space group's standard setting. Each crystal was relaxed beforehand in r²SCAN+rVV10 in VASP. The learned potential PET-MAD ranked its faces and endings, and with D3 chose the arrangement, and but for magnetic metals and some other magnets set the film's thinning and inner displacements and each slab's far face, which DFT holds as they are. r²SCAN+rVV10 in our DFT code (PAW, 480 eV, dipole correction) relaxed up to 6 Å on each side of the interface, and the same atoms of each slab alone, for up to three pairs of endings. The values are those of the pair with the highest work of separation less the cost of its two cuts, which is the potential's less what the bare slabs gain in DFT. Band edges are those of the unstrained bulk crystals in HSE06, plus any spin–orbit shift from r²SCAN in VASP, lined up by the atoms' potentials in each slab's middle, and followed to the interface along any field there.", "check_against_measurements": {"summary": "The barriers were compared with published measurements on 249 pairs, whatever face was measured and with a pair's two barriers related by its measured gap, and were 0.45 eV off for electrons and 0.53 for holes (root mean square), with the largest misses on wide gaps. Their differences between two substrates under one metal beat predicting none, though for electrons only narrowly without the gaps of over 5 eV, but those between two metals on one substrate didn't: they were 0.44 eV off against 0.38, though 70% of those measured at 0.2 eV or more had the right sign. The works were compared with those of 62 pairs, mostly from liquid drops on ceramics or glass and then raised by 28% (the median by which the solid metals' calculated surface energies exceed their liquids' measured surface tensions), and were 0.76 J/m² too high on average, most of all on nitrides, SiC and diamond, and their differences were worse than predicting none (1.04 against 0.54 J/m²). The dipole is unchecked. Where two metals' barriers were calculated to differ by 0.65 eV or more, the measured difference was typically a third of that, so a ranking of metals is the calculation's, and may not hold in real contacts. The 25 electron barriers that were calculated at 0.6 eV or less, with 1.5 eV or more for holes, were 0.5 eV too low on average. About a fifth of the library was added after this comparison: most of its magnets, ordered alloys and semimetals, every crystal of over 24 atoms, and those with Pr, Nd or a noble gas. Eleven electron barriers with those metals, seven of them Cr's, were then 0.77 eV off, or 0.43 without Cr on BN, which was 2.2 eV too low. Three more were stopped unfinished.", "properties": {"electron barrier": {"bar": "missed, with an error in a change of substrate of 0.63 eV, against a bar of 0.40 and 1.31 for predicting no change", "least_change_taken_as_resolved": "0.65 eV"}, "hole barrier": {"bar": "missed, with an error in a change of substrate of 0.80 eV, against a bar of 0.40 and 1.71 for predicting no change", "least_change_taken_as_resolved": "0.8 eV"}}, "failed": {"a barrier's change between two metals on one substrate": "an error of 0.44 eV, against a bar of 0.40 and 0.38 for predicting no change", "work of separation": "an error in a change of 1.04 J/m², against a bar of 0.45 and 0.54 for predicting no change"}}, "known_limit": "Against measurements of liquid metals on crystals with a gap, this method's works of separation did worse than predicting no change. They are those of ideal, clean faces, and can be many times the measured ones, above all on diamond, SiC and nitrides. Our DFT code often warns that a k-mesh, which is shifted off Γ, lacks the crystal's symmetry. For 107 bulk crystals with that warning, the HSE06 gaps were within 0.1 eV of VASP's. Its effect on the slabs is untested.", "warnings": ["Nothing tests how far the two crystals would react in time, or whether this interface could be grown. Other faces, endings or oxygen contents can give very different values."], "caution": "Some of these results are doubtful; see the notes after them.", "substrate": {"formula": "Sc2S3", "space_group": "Fddd", "lattice_lengths_A": [7.385, 10.382, 22.053], "face": "(001)", "cells_in_the_ending": 1, "outer_planes_before_relaxing": "ScS₂, Sc₂S₂ at 1.8 Å", "on_the_relaxed_bare_face": "each element's outermost atom lies at a depth of 0.0 Å for S and 0.3 Å for Sc", "hse06_gap_eV": 1.93, "r2scan_rvv10_gap_without_spin_orbit_coupling_eV": 1.31, "spin_orbit_coupling_included": false, "bare_ionisation_energy_eV": 6.01, "bare_electron_affinity_eV": 4.08}, "film": {"formula": "ZrSiSe", "space_group": "P4/nmm", "lattice_lengths_A": [3.61, 3.61, 8.538], "face": "(001)", "cells_in_the_ending": 1, "outer_planes_before_relaxing": "Se, Zr at 1.0 Å", "on_the_relaxed_bare_face": "each element's outermost atom lies at a depth of 0.0 Å for Se, 1.1 Å for Zr and 3.3 Å for Si", "note": "The lattice lengths are the unstrained crystal's, and the bare levels the strained film's.", "bare_work_function_eV": 4.87}, "fit": "6 cells of ZrSiSe(001) on 2 of Sc₂S₃(001), with [100] along [100], in 76.7 Å² and 152 atoms; the film is strained by +2.3% and −4.1% in the plane and +1.3% along its normal", "values": {"electron_barrier_eV": 0.94, "hole_barrier_eV": 0.99, "work_of_separation_J_per_m2": 0.42, "shortest_distance_across_A": 3.16, "interface_dipole_eV": -0.15}, "standard_errors": {}, "definitions": {"electron_barrier_eV": "The substrate's conduction edge less the Fermi level.", "hole_barrier_eV": "The Fermi level less the substrate's valence edge.", "work_of_separation_J_per_m2": "The energy to part the interface into two relaxed slabs, with the film still strained.", "shortest_distance_across_A": "The shortest distance between an atom of the substrate and one of the film.", "interface_dipole_eV": "How far joining raises the film's levels against the substrate's, from where a common vacuum level puts them."}, "search": ["the learned potential PET-MAD, with D3's dispersion, relaxed 32 placings, and has a work of separation of 0.52 J/m² for this one", "Sc₂S₃ ends, before relaxing and in one cell of its face, in ScS₂, Sc₂S₂ at 1.8 Å", "ZrSiSe ends, before relaxing and in one cell of its face, in Se, Zr at 1.0 Å"], "other_endings": [], "bonding": "shortest distance across 3.16 Å (Se–Sc, the film's atom first); contacts within 1.17 times their covalent radii and 0.7 Å of both atoms' shortest: Se–Sc 5.2 per nm² at 3.16–3.18 Å", "structure": {"cell_A": [[-4.281, 6.018, 0.0], [-8.46, -6.018, 0.0], [0.0, 0.0, 51.2]], "symbols": "Sc S S Sc S S Sc S S Sc Sc S S Sc S S Sc S S Sc Sc S S Sc S S Sc S S Sc Sc S S Sc S S Sc S S Sc Sc S S Sc S S Sc S S Sc Sc S S Sc S S Sc S S Sc Sc S S Sc S S Sc S S Sc Sc S S Sc S S Sc S S Sc Se Zr Si Si Zr Se Se Zr Si Si Zr Se Se Zr Si Si Zr Se Se Zr Si Si Zr Se Se Zr Si Si Zr Se Se Zr Si Si Zr Se Se Zr Si Si Zr Se Se Zr Si Si Zr Se Se Zr Si Si Zr Se Se Zr Si Si Zr Se Se Zr Si Si Zr Se Se Zr Si Si Zr Se", "substrate_atoms": 80, "positions_from_the_learned_potential_A": [[-10.6, -3.0, 6.96], [-8.63, -1.59, 6.7], [-4.11, 1.59, 6.7], [-7.42, -3.01, 8.44], [-1.09, 1.5, 8.57], [-11.66, -1.5, 8.57], [-9.56, 0.0, 8.47], [-4.24, 1.57, 10.3], [-8.5, -1.57, 10.3], [-2.14, 3.01, 10.42], [-7.42, -3.01, 12.18], [-3.21, 4.45, 12.24], [-9.53, -4.45, 12.24], [-0.0, 0.0, 13.97], [-8.45, -1.55, 14.02], [-4.29, 1.55, 14.02], [-2.14, 3.01, 14.08], [-9.47, -4.54, 15.81], [-3.27, 4.54, 15.81], [-7.42, -3.01, 15.87], [-0.0, 0.0, 17.69], [-4.32, 1.53, 17.75], [-8.42, -1.53, 17.75], [-3.19, 0.0, 19.48], [-3.24, 4.56, 19.54], [-1.04, 1.46, 19.54], [-5.33, 3.01, 19.59], [-8.49, -1.44, 21.32], [-4.26, 1.44, 21.32], [-4.28, 6.02, 21.38], [-3.19, -0.01, 23.18], [-1.09, 1.44, 23.23], [-11.65, -1.44, 23.23], [-10.6, -3.01, 25.03], [-4.23, 1.47, 25.04], [-8.51, -1.47, 25.04], [-8.46, -6.02, 25.07], [-11.52, -1.42, 26.75], [-1.22, 1.42, 26.75], [-9.5, 0.04, 26.74], [-4.23, -3.0, 6.96], [-2.26, -1.59, 6.7], [-10.48, 1.59, 6.7], [-5.33, 3.01, 8.44], [-7.46, 1.5, 8.57], [-5.29, -1.5, 8.57], [-3.19, 0.0, 8.47], [-6.33, -4.45, 10.3], [-6.41, 4.45, 10.3], [-4.23, -3.01, 10.42], [-5.33, 3.01, 12.18], [-5.3, -1.57, 12.24], [-7.44, 1.57, 12.24], [-6.37, 0.0, 13.97], [-6.36, 4.47, 14.02], [-6.38, -4.47, 14.02], [-8.51, 3.01, 14.08], [-7.38, 1.48, 15.81], [-5.36, -1.48, 15.81], [-5.33, 3.01, 15.87], [-6.37, 0.0, 17.69], [-6.41, -4.49, 17.75], [-6.33, 4.49, 17.75], [-9.56, 0.0, 19.48], [-5.33, -1.46, 19.54], [-7.41, 1.46, 19.54], [-7.42, -3.01, 19.59], [-2.12, -1.44, 21.32], [-10.63, 1.44, 21.32], [-6.37, 0.0, 21.38], [-9.55, 0.0, 23.18], [-7.45, 1.44, 23.24], [-5.28, -1.45, 23.24], [-8.51, 3.01, 25.05], [-10.58, 1.48, 25.04], [-2.16, -1.49, 25.05], [-6.37, -0.0, 25.08], [-5.27, -1.5, 26.81], [-7.48, 1.49, 26.81], [-3.25, -0.04, 26.74], [-8.14, -3.53, 44.5], [-9.94, 1.98, 43.36], [-11.35, 0.98, 41.19], [-6.73, -2.54, 41.22], [-8.14, -3.54, 39.05], [-9.94, 1.98, 38.0], [-8.14, -3.54, 35.78], [-9.94, 1.98, 34.73], [-11.35, 0.98, 32.58], [-6.72, -2.53, 32.56], [-8.15, -3.55, 30.45], [-9.99, 1.91, 29.24], [-5.32, -1.53, 44.5], [-7.12, 3.99, 43.36], [-8.53, 2.98, 41.19], [-3.91, -0.53, 41.22], [-5.32, -1.53, 39.05], [-7.12, 3.98, 38.0], [-5.32, -1.53, 35.78], [-7.12, 3.98, 34.73], [-8.53, 2.98, 32.51], [-3.92, -0.54, 32.57], [-5.32, -1.53, 30.33], [-2.79, -1.95, 29.24], [-2.5, 0.48, 44.5], [-4.3, 5.99, 43.36], [-5.71, 4.99, 41.19], [-1.09, 1.48, 41.22], [-2.5, 0.47, 39.05], [-4.3, 5.99, 38.0], [-2.5, 0.47, 35.78], [-4.3, 5.99, 34.73], [-5.71, 4.98, 32.58], [-1.08, 1.48, 32.63], [-2.49, 0.49, 30.49], [-4.3, 5.99, 29.44], [-10.28, -0.52, 44.5], [-7.8, -1.03, 43.36], [-9.21, -2.03, 41.19], [-8.87, 0.47, 41.22], [-10.28, -0.53, 39.05], [-7.8, -1.03, 38.0], [-10.28, -0.53, 35.78], [-7.8, -1.03, 34.73], [-9.21, -2.03, 32.58], [-8.86, 0.48, 32.57], [-10.3, -0.54, 30.49], [-7.89, -1.05, 29.24], [-7.46, 1.48, 44.5], [-4.98, 0.98, 43.36], [-6.39, -0.03, 41.19], [-6.05, 2.48, 41.22], [-7.46, 1.47, 39.05], [-4.98, 0.97, 38.0], [-7.46, 1.48, 35.78], [-4.98, 0.97, 34.73], [-6.39, -0.03, 32.51], [-6.06, 2.47, 32.56], [-7.46, 1.48, 30.32], [-4.89, 1.0, 29.24], [-4.64, 3.49, 44.5], [-2.16, 2.99, 43.36], [-3.57, 1.98, 41.19], [-3.23, 4.49, 41.22], [-4.64, 3.48, 39.05], [-2.16, 2.98, 38.0], [-4.64, 3.48, 35.78], [-2.16, 2.98, 34.73], [-3.58, 1.98, 32.58], [-3.24, 4.48, 32.62], [-4.63, 3.49, 30.45], [-2.16, 2.98, 29.45]], "relaxed_positions_A": [[-10.6, -3.0, 6.96], [-8.63, -1.59, 6.7], [-4.11, 1.59, 6.7], [-7.42, -3.01, 8.44], [-1.09, 1.5, 8.57], [-11.66, -1.5, 8.57], [-9.56, 0.0, 8.47], [-4.24, 1.57, 10.3], [-8.5, -1.57, 10.3], [-2.14, 3.01, 10.42], [-7.42, -3.01, 12.18], [-3.21, 4.45, 12.24], [-9.53, -4.45, 12.24], [0.0, 0.0, 13.97], [-8.45, -1.55, 14.02], [-4.29, 1.55, 14.02], [-2.14, 3.01, 14.08], [-9.47, -4.54, 15.81], [-3.27, 4.54, 15.81], [-7.42, -3.01, 15.87], [0.0, 0.0, 17.69], [-4.32, 1.53, 17.75], [-8.42, -1.53, 17.75], [-3.19, 0.0, 19.48], [-3.24, 4.56, 19.54], [-1.04, 1.46, 19.54], [-5.33, 3.01, 19.59], [-8.49, -1.44, 21.32], [-4.26, 1.44, 21.32], [-4.28, 6.02, 21.38], [-3.19, -0.0, 23.17], [-1.08, 1.44, 23.23], [-11.66, -1.44, 23.23], [-10.6, -3.01, 25.03], [-4.24, 1.47, 25.04], [-8.51, -1.47, 25.04], [-8.46, -6.02, 25.08], [-11.52, -1.42, 26.77], [-1.22, 1.42, 26.77], [-9.49, 0.04, 26.74], [-4.23, -3.0, 6.96], [-2.26, -1.59, 6.7], [-10.48, 1.59, 6.7], [-5.33, 3.01, 8.44], [-7.46, 1.5, 8.57], [-5.29, -1.5, 8.57], [-3.19, 0.0, 8.47], [-6.33, -4.45, 10.3], [-6.41, 4.45, 10.3], [-4.23, -3.01, 10.42], [-5.33, 3.01, 12.18], [-5.3, -1.57, 12.24], [-7.44, 1.57, 12.24], [-6.37, 0.0, 13.97], [-6.36, 4.47, 14.02], [-6.38, -4.47, 14.02], [-8.51, 3.01, 14.08], [-7.38, 1.48, 15.81], [-5.36, -1.48, 15.81], [-5.33, 3.01, 15.87], [-6.37, 0.0, 17.69], [-6.41, -4.49, 17.75], [-6.33, 4.49, 17.75], [-9.56, 0.0, 19.48], [-5.33, -1.46, 19.54], [-7.41, 1.46, 19.54], [-7.42, -3.01, 19.59], [-2.12, -1.44, 21.32], [-10.63, 1.44, 21.32], [-6.37, 0.0, 21.38], [-9.56, 0.0, 23.17], [-7.46, 1.44, 23.25], [-5.28, -1.44, 23.25], [-8.51, 3.01, 25.04], [-10.58, 1.48, 25.04], [-2.16, -1.49, 25.04], [-6.37, -0.0, 25.09], [-5.27, -1.5, 26.82], [-7.47, 1.5, 26.82], [-3.25, -0.04, 26.73], [-8.14, -3.53, 44.53], [-9.94, 1.99, 43.38], [-11.35, 0.98, 41.22], [-6.73, -2.53, 41.25], [-8.14, -3.53, 39.08], [-9.94, 1.98, 38.02], [-8.14, -3.53, 35.81], [-9.94, 1.98, 34.76], [-11.34, 0.99, 32.6], [-6.71, -2.52, 32.57], [-8.15, -3.54, 30.46], [-9.99, 1.91, 29.23], [-5.32, -1.52, 44.53], [-7.12, 4.0, 43.38], [-8.53, 2.99, 41.22], [-3.91, -0.52, 41.25], [-5.32, -1.53, 39.08], [-7.12, 3.99, 38.02], [-5.32, -1.53, 35.81], [-7.12, 3.99, 34.76], [-8.53, 2.99, 32.53], [-3.93, -0.54, 32.59], [-5.32, -1.53, 30.32], [-2.79, -1.95, 29.24], [-2.5, 0.49, 44.53], [-4.3, 6.0, 43.38], [-5.71, 4.99, 41.22], [-1.09, 1.48, 41.25], [-2.5, 0.48, 39.08], [-4.3, 6.0, 38.02], [-2.5, 0.48, 35.81], [-4.3, 6.0, 34.76], [-5.72, 4.99, 32.6], [-1.08, 1.49, 32.64], [-2.49, 0.49, 30.5], [-4.3, 6.0, 29.47], [-10.28, -0.52, 44.53], [-7.8, -1.02, 43.38], [-9.21, -2.03, 41.22], [-8.87, 0.48, 41.25], [-10.28, -0.53, 39.08], [-7.8, -1.03, 38.02], [-10.28, -0.52, 35.81], [-7.8, -1.03, 34.76], [-9.2, -2.02, 32.6], [-8.85, 0.49, 32.58], [-10.29, -0.53, 30.49], [-7.89, -1.05, 29.23], [-7.46, 1.49, 44.53], [-4.98, 0.99, 43.38], [-6.39, -0.02, 41.22], [-6.05, 2.49, 41.25], [-7.46, 1.48, 39.08], [-4.98, 0.98, 38.02], [-7.46, 1.48, 35.81], [-4.98, 0.98, 34.76], [-6.39, -0.02, 32.53], [-6.06, 2.47, 32.58], [-7.46, 1.48, 30.32], [-4.89, 1.01, 29.23], [-4.64, 3.49, 44.53], [-2.16, 2.99, 43.38], [-3.57, 1.98, 41.22], [-3.23, 4.49, 41.25], [-4.64, 3.49, 39.08], [-2.16, 2.99, 38.02], [-4.64, 3.49, 35.81], [-2.16, 2.99, 34.76], [-3.58, 1.98, 32.6], [-3.23, 4.49, 32.63], [-4.63, 3.5, 30.46], [-2.16, 2.99, 29.47]], "largest_force_eV_per_A": 0.061}, "notes_on_the_results": {"warnings": ["ZrSiSe has few states at its Fermi level, which its faces, strain or doping can therefore move, and it's calculated without spin–orbit coupling."]}, "run_times": ["structure search with the learned potential PET-MAD and D3 (152 atoms): 172 s on 16 vCPUs (AMD EPYC).", "r²SCAN+rVV10 potentials and edges of a bulk crystal in our DFT code (20 atoms): 6 s on 16 vCPUs (AMD EPYC).", "HSE06 band edges of a bulk crystal in our DFT code (20 atoms): 10 s on 60 vCPUs (AMD EPYC).", "r²SCAN+rVV10 relaxation of a slab in our DFT code, 3 runs (72 to 152 atoms): 18 to 337 s each on 16 vCPUs (AMD EPYC, Intel Xeon).", "r²SCAN+rVV10 single point of a slab in our DFT code (152 atoms): 359 s on 60 vCPUs (Intel Xeon).", "r²SCAN+rVV10 single point of a slab in our DFT code, 2 runs (72 to 80 atoms): 142 to 207 s each on 16 vCPUs (AMD EPYC, Intel Xeon)."]}